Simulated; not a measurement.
{"material": "Fm-3m PbSe(110) on F-43m CdSe(110)", "family": "junctions of semiconductors and insulators", "design": {"substrate": "CdSe F-43m", "film": "PbSe", "fit": 1}, "method": "One abrupt interface between two stoichiometric slabs in vacuum, at 0 K, with the film strained to the substrate. Indices are on the axes of each space group's standard setting. Each crystal was relaxed beforehand in r²SCAN+rVV10 in VASP. The learned potential PET-MAD ranked its faces and endings, and with D3 chose the arrangement, and but for magnetic metals and some other magnets set the film's thinning and inner displacements and each slab's far face, which DFT holds as they are. r²SCAN+rVV10 in our DFT code (PAW, 480 eV, dipole correction) relaxed up to 6 Å on each side of the interface, and the same atoms of each slab alone, for up to three pairs of endings. The values are those of the pair with the highest work of separation less the cost of its two cuts, which is the potential's less what the bare slabs gain in DFT. Band edges are those of the unstrained bulk crystals in HSE06, plus any spin–orbit shift, lined up by the atoms' potentials in each slab's middle, and followed to the interface along any field there. The spin–orbit shifts of PbSe are HSE06's own, on that build. They're how far the whole zone's edges move, against the mean potential, when the coupling is turned on. The spin–orbit shifts of CdSe are from r²SCAN in VASP.", "check_against_measurements": {"summary": "The valence offsets were compared with published measurements on 103 pairs, whatever face was measured, and the conduction offsets on 40, many of them derived from measured gaps. They were 0.91 and 0.93 eV off (root mean square). Half of the valence offsets were within 0.38 eV, but 19 missed by over 1 eV, and the worst by 3.9 eV. Sorted afterwards, those with a face that is said to be made neutral by a partly filled plane, or with a warning of a field, did no better than predicting no change, and those with a gap of over 6 eV were about 1.2 eV off. The work and the dipole are unchecked. About a fifth of the library was added after this comparison: most of its magnets, ordered alloys and semimetals, every crystal of over 24 atoms, and those with Pr, Nd or a noble gas.", "properties": {"valence offset": {"bar": "missed, with a mean error in a change of 0.92 eV, against a bar of 0.35 and 1.76 for predicting no change", "least_change_taken_as_resolved": "0.95 eV"}, "conduction offset": {"bar": "missed, with a mean error in a change of 0.70 eV, against a bar of 0.35 and 1.42 for predicting no change", "least_change_taken_as_resolved": "0.95 eV"}}}, "known_limit": "Our DFT code often warns that a k-mesh, which is shifted off Γ, lacks the crystal's symmetry. For 107 bulk crystals with that warning, the HSE06 gaps were within 0.1 eV of VASP's. Its effect on the slabs is untested.", "warnings": ["Nothing tests how far the two crystals would react in time, or whether this interface could be grown. Other faces, endings or oxygen contents can give very different values."], "caution": "Some of these results are doubtful; see the notes after them.", "substrate": {"formula": "CdSe", "space_group": "F-43m", "lattice_lengths_A": [6.111, 6.111, 6.111], "face": "(110)", "cells_in_the_ending": 1, "outer_planes_before_relaxing": "CdSe, CdSe at 2.2 Å", "on_the_relaxed_bare_face": "each element's outermost atom lies at a depth of 0.0 Å for Se and 0.7 Å for Cd", "hse06_gap_eV": 1.39, "r2scan_rvv10_gap_without_spin_orbit_coupling_eV": 1.01, "spin_orbit_coupling_included": true, "bare_ionisation_energy_eV": 6.19, "bare_electron_affinity_eV": 4.8}, "film": {"formula": "PbSe", "space_group": "Fm-3m", "lattice_lengths_A": [6.145, 6.145, 6.145], "face": "(110)", "cells_in_the_ending": 1, "outer_planes_before_relaxing": "PbSe, PbSe at 2.2 Å", "on_the_relaxed_bare_face": "each element's outermost atom lies at a depth of 0.0 Å for Se and 0.1 Å for Pb", "note": "The lattice lengths are the unstrained crystal's, and the bare levels the strained film's.", "hse06_gap_eV": 0.15, "r2scan_rvv10_gap_without_spin_orbit_coupling_eV": 0.57, "spin_orbit_coupling_included": true, "bare_ionisation_energy_eV": 4.68, "bare_electron_affinity_eV": 4.53}, "fit": "1 cell of PbSe(110) on 1 of CdSe(110), with [1-10] along [1-10], in 26.4 Å² and 44 atoms; the film is strained by −0.6% and −0.6% in the plane and +0.6% along its normal", "values": {"valence_offset_eV": 1.02, "conduction_offset_eV": -0.22, "work_of_separation_J_per_m2": 0.8, "shortest_distance_across_A": 2.68, "interface_dipole_eV": -0.49, "alignment": "straddling (type I), with the lower conduction edge in PbSe and the higher valence edge in PbSe"}, "standard_errors": {}, "definitions": {"valence_offset_eV": "The film's valence edge less the substrate's.", "conduction_offset_eV": "The film's conduction edge less the substrate's.", "work_of_separation_J_per_m2": "The energy to part the interface into two relaxed slabs, with the film still strained.", "shortest_distance_across_A": "The shortest distance between an atom of the substrate and one of the film.", "interface_dipole_eV": "How far joining raises the film's levels against the substrate's, from where a common vacuum level puts them."}, "search": ["the learned potential PET-MAD, with D3's dispersion, relaxed 32 placings, and has a work of separation of 0.79 J/m² for this one", "CdSe ends, before relaxing and in one cell of its face, in CdSe, CdSe at 2.2 Å", "PbSe ends, before relaxing and in one cell of its face, in PbSe, PbSe at 2.2 Å"], "other_endings": [], "bonding": "shortest distance across 2.68 Å (Se–Cd, the film's atom first); contacts within 1.17 times their covalent radii and 0.7 Å of both atoms' shortest: Se–Cd 3.8 per nm² at 2.68 Å", "structure": {"cell_A": [[4.321, 0.0, 0.0], [0.0, 6.111, 0.0], [0.0, 0.0, 60.48]], "symbols": "Cd Se Cd Se Cd Se Cd Se Cd Se Cd Se Cd Se Cd Se Cd Se Cd Se Cd Se Pb Se Pb Se Pb Se Pb Se Pb Se Pb Se Pb Se Pb Se Pb Se Pb Se Pb Se", "substrate_atoms": 22, "positions_from_the_learned_potential_A": [[0.0, 0.48, 8.05], [2.17, 1.69, 7.32], [2.17, 3.07, 9.55], [0.0, 4.6, 9.71], [0.01, 0.04, 11.87], [2.16, 1.57, 11.78], [2.16, 3.06, 13.98], [0.0, 4.58, 13.98], [0.0, 0.0, 16.14], [2.16, 1.53, 16.14], [2.16, 3.06, 18.3], [0.0, 4.58, 18.3], [0.0, 0.0, 20.46], [2.16, 1.53, 20.46], [2.16, 3.06, 22.62], [0.0, 4.58, 22.62], [4.31, 0.02, 24.74], [2.15, 1.54, 24.8], [2.15, 3.04, 26.97], [4.31, 4.57, 26.89], [4.3, 0.01, 28.95], [2.14, 1.64, 29.19], [4.29, 2.39, 53.13], [4.28, 5.19, 53.16], [2.12, 5.28, 51.21], [2.13, 2.21, 51.19], [4.29, 2.23, 48.79], [4.29, 5.24, 48.79], [2.12, 5.27, 46.7], [2.12, 2.22, 46.7], [4.29, 2.22, 44.51], [4.29, 5.27, 44.51], [2.12, 5.27, 42.33], [2.12, 2.22, 42.33], [4.29, 2.22, 40.14], [4.29, 5.27, 40.14], [2.12, 5.27, 37.95], [2.12, 2.22, 37.95], [4.28, 2.22, 35.8], [4.29, 5.27, 35.81], [2.12, 5.28, 33.51], [2.13, 2.21, 33.58], [4.28, 2.29, 31.48], [4.29, 5.16, 31.46]], "relaxed_positions_A": [[0.0, 0.48, 8.05], [2.17, 1.69, 7.32], [2.17, 3.07, 9.55], [0.0, 4.6, 9.71], [0.01, 0.04, 11.87], [2.16, 1.57, 11.78], [2.16, 3.06, 13.98], [0.0, 4.58, 13.98], [0.0, 0.0, 16.14], [2.16, 1.53, 16.14], [2.16, 3.06, 18.3], [0.0, 4.58, 18.3], [0.0, 0.0, 20.46], [2.16, 1.53, 20.46], [2.16, 3.06, 22.62], [0.0, 4.58, 22.62], [4.31, 0.02, 24.75], [2.15, 1.54, 24.79], [2.15, 3.02, 26.98], [4.31, 4.55, 26.88], [4.3, -0.01, 28.95], [2.14, 1.6, 29.17], [4.29, 2.38, 53.14], [4.29, 5.19, 53.17], [2.13, 5.28, 51.22], [2.13, 2.2, 51.2], [4.29, 2.22, 48.8], [4.29, 5.24, 48.8], [2.13, 5.27, 46.71], [2.13, 2.21, 46.71], [4.29, 2.21, 44.52], [4.29, 5.27, 44.52], [2.13, 5.27, 42.34], [2.13, 2.21, 42.34], [4.29, 2.21, 40.15], [4.29, 5.27, 40.15], [2.13, 5.27, 37.96], [2.13, 2.21, 37.96], [4.29, 2.24, 35.83], [4.29, 5.26, 35.8], [2.13, 5.32, 33.53], [2.13, 2.22, 33.58], [4.29, 2.3, 31.51], [4.29, 5.2, 31.47]], "largest_force_eV_per_A": 0.036}, "notes_on_the_results": {"warnings": ["Spin–orbit coupling may close or invert PbSe's gap, so its edges may be out by a few tenths of an eV.", "The comparison with measurements had no search of the whole zone, and took every spin–orbit shift from r²SCAN, so it doesn't test how the edges of PbSe are found here."]}, "run_times": ["structure search with the learned potential PET-MAD and D3 (44 atoms): 85 s on 16 vCPUs (AMD EPYC).", "r²SCAN+rVV10 potentials and edges of a bulk crystal in our DFT code, 2 runs (2 atoms): 4 to 6 s each on 16 vCPUs (AMD EPYC, Intel Xeon).", "HSE06 band edges of a bulk crystal in our DFT code, 2 runs (2 atoms): 6 to 11 s each on 16 vCPUs (AMD EPYC, Intel Xeon).", "r²SCAN+rVV10 relaxation of a slab in our DFT code, 3 runs (22 to 44 atoms): 31 to 162 s each on 16 vCPUs (AMD EPYC).", "r²SCAN+rVV10 single point of a slab in our DFT code, 3 runs (22 to 44 atoms): 31 to 107 s each on 16 vCPUs (AMD EPYC, Intel Xeon).", "HSE06 band edges of CdSe, at listed points and over the zone, in our DFT code (2 atoms): 10 s on 16 vCPUs (AMD EPYC).", "HSE06 band edges of PbSe, at listed points and over the zone, in our DFT code (2 atoms): 9 s on 16 vCPUs (Intel Xeon).", "HSE06 band edges of PbSe over the zone, without and with spin–orbit coupling, each started from r²SCAN, in our DFT code (2 atoms): 41 s on 16 vCPUs (Intel Xeon)."]}